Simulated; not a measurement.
{"property": "nucleation of a metal on a surface: a small cluster", "metal": "Cu", "atoms": 3, "substrate": "bare C54-TiSi₂(001)", "series": ["Cu clusters on bare C54-TiSi₂(001), by the number of atoms", "Clusters of 3 atoms on bare C54-TiSi₂(001), by the metal", "Clusters of 3 Cu atoms, by the substrate"], "slab": "The slab was cut from the bulk crystal, with 4 atomic layers. The lowest 2 are held at the bulk's places. Its cell has 96 atoms. This four-layer slab takes a slight (2×1) distortion, which is calculated and not a measured one. This clean face is only metastable. ", "method": "Plane-wave PAW DFT, with a dipole correction, a 3×3 k-mesh and 0.15 eV of Gaussian smearing, from which the energies are extrapolated to none. r²SCAN+rVV10 (cutoff 450 eV) chose the structures. RPBE (420 eV) and PBEsol (420 eV) relaxed those again wherever they give a value, with no wider search. All are on r²SCAN+rVV10's lattice. In the DFT code each final energy had a search for lower electronic states with collinear spins, which doesn't try every magnetic order. There is no spin–orbit, zero-point or thermal term, and no vibrations were calculated. The free atom is in each method's lowest state, which needn't be the real atom's.", "search": "The learned potentials PET-MAD-S v1.6.0 and PET-OMat-S v1.0.0 (with D3) and a third one relaxed 594 random, grown and altered starts, some of them as deep as the lone adatom, and any that split or came within 4.3 Å of its periodic image was dropped. r²SCAN+rVV10 at 450 eV on a 2×2 k-mesh shifted off Γ began to relax 16 of their low structures, and went on with 4, of which 2 had the full settings. A potential also chose some of the relaxations' steps, but every structure here ends on DFT's own forces (at most 0.06 eV/Å, or 0.08 in the other relaxed methods). The lone adatom was relaxed from a structure that another search had found.", "definitions": "On the learned potentials most of this metal's clusters break bonds of this surface, so flat and heaped ones aren't compared. The energies are of the lowest structure that was met by relaxing clusters onto the surface, and include any reaction, so the binding against free atoms is only a lower bound. A positive binding is a gain.", "known_errors": "This method missed our own marks against measurements. In r²SCAN+rVV10, dimers' binding on metals had a median error of 47% (0.09 eV; always guessing the measured median gives 34%), too strong in 6 of 14, with the right sign in 10 of 11 changes over 0.1 eV. Lone atoms' binding, nearly all on metals, had a median error of 26% (0.53 eV; always guessing the measured median gives 15%), too strong in 21 of 26, with the right sign in 48 of 62 changes over 0.1 eV. Whether the flat cluster of six is the lower gave the observed wetting in 50 of 59 pairs, and wrongly said 'wets' in 9 and 'does not wet' in 0, while guessing that metals alone are wetted gets 50. No nitride, silica or passivated face was among these. A search of twice the effort from another seed, on 5 random pairs of this sort, ended over 0.1 eV lower for 3 of 10 structures and as much higher for 1 (by at most 0.6 eV, or 4% of that one's binding against free atoms).", "doubts": ["Some of these results are doubtful; see the notes after them."], "energies_eV": {"binding per atom, against lone adatoms": {"r²SCAN+rVV10": -0.37, "RPBE": -0.13, "PBEsol": 0.17}, "energy per atom over the bulk metal": {"r²SCAN+rVV10": -0.55, "RPBE": -0.36, "PBEsol": -0.37}, "binding per atom, against free atoms": {"r²SCAN+rVV10": 4.69, "RPBE": 3.39, "PBEsol": 4.45}}, "agreement_on_the_sign": {"binding per atom, against lone adatoms": "the methods disagree"}, "structures_in_r²SCAN+rVV10": {"surface_cell_ang": [[12.55, 0.0], [-1.76, 12.49]], "lowest": {"shape": "planar", "distances_between_neighbours_ang": [2.49, 2.52], "each_atom's_nearest_in_the_slab_ang": ["Si 2.28, Si 2.50, Si 2.54, Si 2.57, Si 2.58", "Si 2.30, Si 2.30, Si 2.37, Si 2.45", "Si 2.32, Si 2.34, Si 2.35, Si 2.36, Si 2.59"], "heights_over_the_clean_slab's_highest_atom_but_H_ang": [-0.35, -0.27, -0.4], "slab_bonds_parted": {"Si–Si": 7, "Si–Ti": 9, "Ti–Ti": 1}, "largest_move_of_a_slab_atom_but_H_ang": 2.2, "bader_charge_e": -1.42, "atoms'_Hirshfeld_moments_muB": [0.0, 0.0, 0.0], "moment_of_the_cell_muB": 0.0, "work_function_eV": 4.45, "binding_within_the_cluster_lifted_off_and_frozen_eV": 3.24, "binding_of_that_frozen_cluster_to_the_slab_eV": 10.82, "distance_to_its_periodic_image_ang": 10.1, "atoms_from_its_middle_ang": ["Cu -0.87 -1.93 -0.01", "Cu -0.76 0.56 0.07", "Cu 1.63 1.37 -0.06"], "nearest_slab_atoms_ang": ["Si -0.55 -3.10 -1.94", "Si 0.95 -0.53 1.15", "Si -2.43 1.70 1.15", "Si 2.97 0.99 -1.91", "Si 2.21 3.25 1.21", "Si 0.15 1.78 -1.85", "Si -1.68 -0.45 -1.86", "Si -2.71 -3.65 0.30", "Si -0.20 -4.40 0.31", "Si 4.11 2.07 0.14", "Si 1.67 -2.52 0.28", "Ti -0.31 3.16 0.40", "Ti -3.19 -0.65 0.31", "Ti 3.62 -0.39 0.38", "Ti 1.13 -0.95 -1.78", "Ti 2.03 3.69 -1.76", "Ti -2.50 2.17 -1.72", "Ti -3.39 -2.46 -1.88"]}}, "lone_adatom": {"binding_against_the_free_atom_eV": {"r²SCAN+rVV10": 5.06, "RPBE": 3.52, "PBEsol": 4.28}, "in_r²SCAN+rVV10": {"each_atom's_nearest_in_the_slab_ang": ["Si 2.27, Si 2.36, Si 2.41, Si 2.43, Si 2.55, Si 2.58"], "heights_over_the_clean_slab's_highest_atom_but_H_ang": [-0.44], "slab_bonds_parted": {"Si–Si": 7, "Si–Ti": 8, "Ti–Ti": 2}, "largest_move_of_a_slab_atom_but_H_ang": 2.18, "bader_charge_e": -0.48, "atoms'_Hirshfeld_moments_muB": [0.0], "moment_of_the_cell_muB": 0.0, "work_function_eV": 4.28}}, "free_atom's_unpaired_electrons": {"r²SCAN+rVV10": 1.0, "RPBE": 1.0, "PBEsol": 1.0}, "bulk_metal_cohesive_energy_eV": {"r²SCAN+rVV10": 4.14, "RPBE": 3.04, "PBEsol": 4.08}, "clean_slab_in_r²SCAN+rVV10": {"work_function_eV": 3.84}, "other_runs": "Those of the lone adatom, the clean slab and the other references are in this pair's record of two atoms, and each smaller cluster's in its own.", "notes_on_the_results": {"doubts": ["Under the lone adatom, a slab atom over 4.5 Å away moved by 1.8 Å, so its energy may include a change of the surface itself.", "Under the lowest cluster, a slab atom over 4.5 Å away moved by 2.0 Å, so its energy may include a change of the surface itself.", "On the learned potentials, bonds of the slab parted under 72% of the clusters of four that were let down on it. Such structures are many, so a lower one may well have been missed, for the lone adatom too."]}, "run_times": ["relaxations with a learned potential, and not DFT, 2 runs (99 atoms): 5 to 21 s each on one shared H100.", "search for a cluster's structures on the learned potential PET-MAD-S v1.6.0 (99 atoms): 1,385 s on 8 vCPUs (AMD EPYC).", "search for a cluster's structures on the learned potential PET-OMat-S v1.0.0 (99 atoms): 774 s on 8 vCPUs (AMD EPYC).", "r²SCAN+rVV10 points of a first look at a cluster, in the DFT code, 2 runs (99 atoms): 86 to 138 s each on 8 vCPUs (AMD EPYC, Intel Xeon).", "r²SCAN+rVV10 points of a first look at a cluster (first steps chosen on PET-MAD-S v1.6.0, corrected to them), in the DFT code, 3 runs (99 atoms): 101 to 146 s each on 8 vCPUs (AMD EPYC).", "r²SCAN+rVV10 points of a first look at a cluster (first steps chosen on PET-OMat-S v1.0.0, corrected to them), in the DFT code, 3 runs (99 atoms): 76 to 87 s each on 8 vCPUs (AMD EPYC).", "r²SCAN+rVV10 points that relax a cluster (first steps chosen on PET-OMat-S v1.0.0, corrected to them), in the DFT code (99 atoms): 287 s on 8 vCPUs (Intel Xeon).", "r²SCAN+rVV10 points that relax a cluster, with the search for lower states (first steps chosen on PET-MAD-S v1.6.0, corrected to them), in the DFT code (99 atoms): 385 s on 32 vCPUs (AMD EPYC).", "search for a cluster's structures at the lone adatom's depth, on the learned potential PET-MAD-S v1.6.0, 2 runs (99 atoms): 173 to 190 s each on 16 vCPUs (Intel Xeon).", "search for a cluster's structures at the lone adatom's depth, on the learned potential PET-OMat-S v1.0.0, 2 runs (99 atoms): 129 to 165 s each on 16 vCPUs (AMD EPYC, Intel Xeon).", "r²SCAN+rVV10 points of a first look at a cluster (first steps chosen on PET-MAD-S v1.6.0, corrected to them), in the DFT code, 4 runs (99 atoms): 18 to 31 s each on one H100.", "r²SCAN+rVV10 points of a first look at a cluster (first steps chosen on PET-OMat-S v1.0.0, corrected to them), in the DFT code, 4 runs (99 atoms): 19 to 30 s each on one H100.", "r²SCAN+rVV10 points that relax a cluster (first steps chosen on PET-OMat-S v1.0.0, corrected to them), in the DFT code (99 atoms): 17 s on one H100.", "r²SCAN+rVV10 points that relax a cluster, with the search for lower states (first steps chosen on PET-OMat-S v1.0.0, corrected to them), in the DFT code (99 atoms): 69 s on one H100.", "RPBE points that relax a cluster, with the search for lower states (first steps chosen on PET-OMat-S v1.0.0, corrected to them), in the DFT code (99 atoms): 32 s on one H100.", "PBEsol points that relax a cluster, with the search for lower states (first steps chosen on PET-OMat-S v1.0.0, corrected to them), in the DFT code (99 atoms): 34 s on one H100.", "r²SCAN+rVV10 single points of a cluster lifted off its slab, with the search for lower states, in the DFT code (3 atoms): 10 s on one H100."]}